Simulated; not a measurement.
{"material": "R3m InSe(0001) on Ama2 Sr₂SnS₄(010)", "family": "junctions of semiconductors and insulators", "design": {"substrate": "Sr2SnS4", "film": "InSe R3m", "fit": 1}, "method": "One abrupt interface between two stoichiometric slabs in vacuum, at 0 K, with the film strained to the substrate. Indices are on the axes of each space group's standard setting. Each crystal was relaxed beforehand in r²SCAN+rVV10 in VASP. The learned potential PET-MAD ranked its faces and endings, and with D3 chose the arrangement, and but for magnetic metals and some other magnets set the film's thinning and inner displacements and each slab's far face, which DFT holds as they are. r²SCAN+rVV10 in our DFT code (PAW, 480 eV, dipole correction) relaxed up to 6 Å on each side of the interface, and the same atoms of each slab alone, for up to three pairs of endings. The values are those of the pair with the highest work of separation less the cost of its two cuts, which is the potential's less what the bare slabs gain in DFT. Band edges are those of the unstrained bulk crystals in HSE06, plus any spin–orbit shift from r²SCAN in VASP, lined up by the atoms' potentials in each slab's middle, and followed to the interface along any field there.", "check_against_measurements": {"summary": "The valence offsets were compared with published measurements on 103 pairs, whatever face was measured, and the conduction offsets on 40, many of them derived from measured gaps. They were 0.91 and 0.93 eV off (root mean square). Half of the valence offsets were within 0.38 eV, but 19 missed by over 1 eV, and the worst by 3.9 eV. Sorted afterwards, those with a face that is said to be made neutral by a partly filled plane, or with a warning of a field, did no better than predicting no change, and those with a gap of over 6 eV were about 1.2 eV off. The work and the dipole are unchecked. About a fifth of the library was added after this comparison: most of its magnets, ordered alloys and semimetals, every crystal of over 24 atoms, and those with Pr, Nd or a noble gas.", "properties": {"valence offset": {"bar": "missed, with a mean error in a change of 0.92 eV, against a bar of 0.35 and 1.76 for predicting no change", "least_change_taken_as_resolved": "0.95 eV"}, "conduction offset": {"bar": "missed, with a mean error in a change of 0.70 eV, against a bar of 0.35 and 1.42 for predicting no change", "least_change_taken_as_resolved": "0.95 eV"}}}, "known_limit": "Our DFT code often warns that a k-mesh, which is shifted off Γ, lacks the crystal's symmetry. For 107 bulk crystals with that warning, the HSE06 gaps were within 0.1 eV of VASP's. Its effect on the slabs is untested.", "warnings": ["Nothing tests how far the two crystals would react in time, or whether this interface could be grown. Other faces, endings or oxygen contents can give very different values."], "caution": "Some of these results are doubtful; see the notes after them.", "substrate": {"formula": "Sr2SnS4", "space_group": "Ama2", "lattice_lengths_A": [9.994, 10.327, 7.275], "face": "(010)", "cells_in_the_ending": 1, "outer_planes_before_relaxing": "Sr, S₂ at 0.7 Å, Sr at 2.0 Å, SnS₂ at 2.3 Å (the cut goes through a plane of Sr₂, and leaves it partly filled, with Sr)", "on_the_relaxed_bare_face": "each element's outermost atom lies at a depth of 0.0 Å for Sr, 0.0 Å for S and 1.7 Å for Sn", "hse06_gap_eV": 3.59, "r2scan_rvv10_gap_without_spin_orbit_coupling_eV": 3.03, "spin_orbit_coupling_included": true, "bare_ionisation_energy_eV": 5.41, "bare_electron_affinity_eV": 1.83}, "film": {"formula": "InSe", "space_group": "R3m", "lattice_lengths_A": [4.022, 4.022, 25.297], "face": "(0001)", "cells_in_the_ending": 1, "outer_planes_before_relaxing": "Se, In at 1.3 Å", "on_the_relaxed_bare_face": "each element's outermost atom lies at a depth of 0.0 Å for Se and 1.2 Å for In", "note": "The lattice lengths are the unstrained crystal's, and the bare levels the strained film's.", "hse06_gap_eV": 1.12, "r2scan_rvv10_gap_without_spin_orbit_coupling_eV": 0.8, "spin_orbit_coupling_included": true, "bare_ionisation_energy_eV": 5.7, "bare_electron_affinity_eV": 4.58}, "fit": "10 cells of InSe(0001) on 2 of Sr₂SnS₄(010), with [10-10] along [001], in 145.4 Å² and 232 atoms; the film is strained by +4.4% and −0.6% in the plane and −1.2% along its normal", "values": {"valence_offset_eV": -0.11, "conduction_offset_eV": -2.57, "work_of_separation_J_per_m2": 0.24, "shortest_distance_across_A": 3.11, "interface_dipole_eV": 0.18, "alignment": "between types I and II, as the two valence edges are nearly level"}, "standard_errors": {}, "definitions": {"valence_offset_eV": "The film's valence edge less the substrate's.", "conduction_offset_eV": "The film's conduction edge less the substrate's.", "work_of_separation_J_per_m2": "The energy to part the interface into two relaxed slabs, with the film still strained.", "shortest_distance_across_A": "The shortest distance between an atom of the substrate and one of the film.", "interface_dipole_eV": "How far joining raises the film's levels against the substrate's, from where a common vacuum level puts them."}, "search": ["the learned potential PET-MAD, with D3's dispersion, relaxed 32 placings, and has a work of separation of 0.28 J/m² for this one", "Sr₂SnS₄ ends, before relaxing and in one cell of its face, in Sr, S₂ at 0.7 Å, Sr at 2.0 Å, SnS₂ at 2.3 Å (the cut goes through a plane of Sr₂, and leaves it partly filled, with Sr)", "InSe ends, before relaxing and in one cell of its face, in Se, In at 1.3 Å"], "other_endings": [], "bonding": "shortest distance across 3.11 Å (Se–Sr, the film's atom first); contacts within 1.17 times their covalent radii and 0.7 Å of both atoms' shortest: Se–Sr 2.1 per nm² at 3.11–3.41 Å", "structure": {"cell_A": [[7.275, 0.0, 0.0], [0.0, 19.988, 0.0], [0.0, 0.0, 57.6]], "symbols": "Sr S S Sr Sn S S S S Sn Sr S S Sr Sr S S Sr Sn S S S S Sn Sr S S Sr Sr S S Sr Sn S S S S Sn Sr S S Sr Sr S S Sr Sn S S S S Sn Sr S S Sr Sr S S Sr Sn S S S S Sn Sr S S Sr Sr S S Sr Sn S S S S Sn Sr S S Sr Sr S S Sr Sn S S S S Sn Sr S S Sr Sr S S Sr Sn S S S S Sn Sr S S Sr Se In In Se Se In In Se Se In In Se Se In In Se Se In In Se Se In In Se Se In In Se Se In In Se Se In In Se Se In In Se Se In In Se Se In In Se Se In In Se Se In In Se Se In In Se Se In In Se Se In In Se Se In In Se Se In In Se Se In In Se Se In In Se Se In In Se Se In In Se Se In In Se Se In In Se Se In In Se Se In In Se Se In In Se Se In In Se Se In In Se", "substrate_atoms": 112, "positions_from_the_learned_potential_A": [[0.21, 0.11, 6.7], [5.87, 2.49, 6.82], [1.17, 7.4, 6.75], [3.7, 7.24, 8.23], [4.1, 2.5, 8.4], [2.45, 0.71, 8.42], [2.7, 4.45, 8.46], [5.86, 9.2, 8.86], [5.97, 5.47, 9.16], [0.11, 7.33, 8.92], [0.35, 2.99, 9.34], [5.09, 2.35, 10.61], [1.84, 7.45, 10.6], [3.58, 19.96, 11.26], [3.78, 4.91, 11.35], [1.9, 2.5, 11.92], [4.98, 7.5, 12.0], [0.28, 7.5, 13.25], [0.2, 2.5, 13.59], [6.07, 0.55, 13.62], [6.07, 4.45, 13.62], [2.44, 9.45, 14.11], [2.44, 5.55, 14.11], [3.83, 7.5, 14.14], [3.92, 2.5, 14.48], [1.34, 2.5, 15.73], [5.54, 7.5, 15.81], [7.27, 0.0, 16.45], [7.27, 5.0, 16.45], [5.54, 2.5, 17.08], [1.34, 7.5, 17.17], [3.92, 7.5, 18.41], [3.83, 2.5, 18.75], [2.44, 0.55, 18.78], [2.44, 4.45, 18.78], [6.07, 9.45, 19.28], [6.07, 5.55, 19.28], [0.2, 7.5, 19.31], [0.28, 2.5, 19.65], [4.98, 2.5, 20.89], [1.9, 7.5, 20.98], [3.76, 19.92, 21.57], [3.55, 4.95, 21.67], [1.85, 2.45, 22.27], [5.04, 7.35, 22.29], [0.3, 7.9, 23.6], [0.1, 2.36, 23.94], [5.96, 0.49, 23.7], [5.86, 4.22, 24.07], [2.63, 9.44, 24.45], [2.37, 5.68, 24.48], [4.01, 7.47, 24.49], [3.72, 2.23, 24.76], [1.16, 2.34, 26.09], [5.76, 7.44, 26.08], [0.17, 5.05, 26.38], [0.21, 10.1, 6.7], [5.87, 12.49, 6.82], [1.17, 17.39, 6.75], [3.7, 17.23, 8.23], [4.1, 12.5, 8.4], [2.45, 10.71, 8.42], [2.7, 14.44, 8.46], [5.86, 19.2, 8.86], [5.97, 15.46, 9.16], [0.11, 17.33, 8.92], [0.35, 12.99, 9.34], [5.09, 12.35, 10.61], [1.84, 17.45, 10.6], [3.58, 9.96, 11.26], [3.78, 14.91, 11.35], [1.9, 12.49, 11.92], [4.98, 17.49, 12.0], [0.28, 17.49, 13.25], [0.2, 12.49, 13.59], [6.07, 10.54, 13.62], [6.07, 14.44, 13.62], [2.44, 19.44, 14.11], [2.44, 15.54, 14.11], [3.83, 17.49, 14.14], [3.92, 12.49, 14.48], [1.34, 12.49, 15.73], [5.54, 17.49, 15.81], [7.27, 9.99, 16.45], [7.27, 14.99, 16.45], [5.54, 12.49, 17.08], [1.34, 17.49, 17.17], [3.92, 17.49, 18.41], [3.83, 12.49, 18.75], [2.44, 10.54, 18.78], [2.44, 14.44, 18.78], [6.07, 19.44, 19.28], [6.07, 15.54, 19.28], [0.2, 17.49, 19.31], [0.28, 12.49, 19.65], [4.98, 12.49, 20.89], [1.9, 17.49, 20.98], [3.75, 9.92, 21.58], [3.58, 14.95, 21.66], [1.84, 12.44, 22.28], [5.08, 17.36, 22.27], [0.34, 18.0, 23.55], [0.07, 12.31, 23.93], [5.94, 10.44, 23.75], [5.81, 14.18, 23.98], [2.69, 19.45, 24.47], [2.44, 15.71, 24.44], [4.08, 17.49, 24.48], [3.69, 12.21, 24.77], [1.13, 12.4, 26.08], [5.86, 17.51, 26.04], [0.19, 15.11, 26.16], [1.03, 17.12, 50.9], [2.28, 15.12, 49.67], [2.28, 15.12, 46.87], [4.67, 19.12, 45.65], [2.25, 15.12, 42.57], [3.5, 17.12, 41.34], [3.49, 17.12, 38.55], [2.24, 15.12, 37.32], [3.47, 17.12, 34.24], [4.71, 15.12, 33.03], [1.11, 13.0, 30.23], [3.44, 17.11, 28.92], [1.03, 1.13, 50.9], [2.28, 19.12, 49.67], [2.28, 19.12, 46.87], [4.67, 3.13, 45.65], [2.25, 19.12, 42.57], [3.5, 1.13, 41.34], [3.49, 1.13, 38.55], [2.24, 19.12, 37.32], [3.47, 1.13, 34.24], [4.72, 19.11, 32.98], [1.13, 17.22, 30.26], [3.5, 1.14, 28.91], [4.66, 19.12, 50.9], [5.91, 17.12, 49.67], [5.92, 17.12, 46.87], [1.03, 1.13, 45.65], [5.89, 17.12, 42.57], [7.14, 19.12, 41.34], [7.13, 19.12, 38.55], [5.88, 17.12, 37.32], [7.1, 19.12, 34.24], [1.08, 17.13, 33.04], [4.59, 15.12, 30.25], [7.14, 19.13, 28.91], [1.03, 5.12, 50.9], [2.28, 3.12, 49.67], [2.28, 3.13, 46.87], [4.67, 7.13, 45.65], [2.25, 3.12, 42.57], [3.5, 5.12, 41.34], [3.49, 5.13, 38.55], [2.24, 3.13, 37.32], [3.47, 5.12, 34.24], [4.71, 3.12, 33.04], [1.12, 1.11, 30.16], [3.44, 5.11, 28.94], [4.66, 3.13, 50.9], [5.91, 1.13, 49.67], [5.92, 1.13, 46.87], [1.03, 5.13, 45.65], [5.89, 1.13, 42.57], [7.14, 3.12, 41.34], [7.13, 3.13, 38.55], [5.88, 1.13, 37.32], [7.1, 3.12, 34.24], [1.09, 1.12, 32.99], [4.75, 19.11, 30.15], [7.07, 3.2, 29.12], [1.03, 9.12, 50.9], [2.28, 7.12, 49.67], [2.28, 7.13, 46.87], [4.67, 11.12, 45.65], [2.25, 7.12, 42.57], [3.5, 9.12, 41.34], [3.49, 9.12, 38.55], [2.24, 7.13, 37.32], [3.47, 9.12, 34.24], [4.71, 7.12, 32.99], [1.14, 5.14, 30.35], [3.48, 9.13, 28.9], [4.66, 7.12, 50.9], [5.91, 5.12, 49.67], [5.92, 5.13, 46.87], [1.03, 9.12, 45.65], [5.89, 5.12, 42.57], [7.14, 7.12, 41.34], [7.13, 7.13, 38.55], [5.88, 5.13, 37.32], [7.1, 7.12, 34.24], [1.09, 5.12, 33.09], [4.64, 3.13, 30.25], [7.18, 7.09, 29.07], [1.03, 13.12, 50.9], [2.28, 11.12, 49.67], [2.28, 11.12, 46.87], [4.67, 15.12, 45.65], [2.25, 11.12, 42.57], [3.5, 13.12, 41.34], [3.49, 13.12, 38.55], [2.24, 11.12, 37.32], [3.47, 13.12, 34.24], [4.71, 11.12, 33.02], [1.16, 9.14, 30.22], [3.48, 13.09, 28.94], [4.66, 11.12, 50.9], [5.91, 9.12, 49.67], [5.92, 9.12, 46.87], [1.03, 13.12, 45.65], [5.89, 9.12, 42.57], [7.14, 11.12, 41.34], [7.13, 11.12, 38.55], [5.88, 9.12, 37.32], [7.1, 11.12, 34.24], [1.09, 9.12, 33.02], [4.7, 7.13, 30.16], [7.1, 11.07, 28.96], [4.66, 15.12, 50.9], [5.91, 13.12, 49.67], [5.92, 13.12, 46.87], [1.03, 17.12, 45.65], [5.89, 13.12, 42.57], [7.14, 15.12, 41.34], [7.13, 15.12, 38.55], [5.88, 13.12, 37.32], [7.1, 15.12, 34.24], [1.09, 13.11, 33.02], [4.74, 11.08, 30.21], [7.09, 15.12, 29.23]], "relaxed_positions_A": [[0.21, 0.11, 6.7], [5.87, 2.49, 6.82], [1.17, 7.4, 6.75], [3.7, 7.24, 8.23], [4.1, 2.5, 8.4], [2.45, 0.71, 8.42], [2.7, 4.45, 8.46], [5.86, 9.2, 8.86], [5.97, 5.47, 9.16], [0.11, 7.33, 8.92], [0.35, 2.99, 9.34], [5.09, 2.35, 10.61], [1.84, 7.45, 10.6], [3.58, 19.96, 11.26], [3.78, 4.91, 11.35], [1.9, 2.5, 11.92], [4.98, 7.5, 12.0], [0.28, 7.5, 13.25], [0.2, 2.5, 13.59], [6.07, 0.55, 13.62], [6.07, 4.45, 13.62], [2.44, 9.45, 14.11], [2.44, 5.55, 14.11], [3.83, 7.5, 14.14], [3.92, 2.5, 14.48], [1.34, 2.5, 15.73], [5.54, 7.5, 15.81], [7.27, 0.0, 16.45], [7.27, 5.0, 16.45], [5.54, 2.5, 17.08], [1.34, 7.5, 17.17], [3.92, 7.5, 18.41], [3.83, 2.5, 18.75], [2.44, 0.55, 18.78], [2.44, 4.45, 18.78], [6.07, 9.45, 19.28], [6.07, 5.55, 19.28], [0.2, 7.5, 19.31], [0.28, 2.5, 19.65], [4.98, 2.5, 20.89], [1.9, 7.5, 20.98], [3.77, 19.92, 21.56], [3.55, 4.96, 21.63], [1.85, 2.45, 22.29], [5.05, 7.35, 22.3], [0.31, 7.9, 23.6], [0.11, 2.35, 23.96], [5.96, 0.48, 23.74], [5.89, 4.23, 24.09], [2.64, 9.43, 24.48], [2.4, 5.67, 24.48], [4.02, 7.48, 24.5], [3.73, 2.27, 24.7], [1.19, 2.34, 26.11], [5.76, 7.43, 26.12], [0.21, 5.06, 26.35], [0.21, 10.1, 6.7], [5.87, 12.49, 6.82], [1.17, 17.39, 6.75], [3.7, 17.23, 8.23], [4.1, 12.5, 8.4], [2.45, 10.71, 8.42], [2.7, 14.44, 8.46], [5.86, 19.2, 8.86], [5.97, 15.46, 9.16], [0.11, 17.33, 8.92], [0.35, 12.99, 9.34], [5.09, 12.35, 10.61], [1.84, 17.45, 10.6], [3.58, 9.96, 11.26], [3.78, 14.91, 11.35], [1.9, 12.49, 11.92], [4.98, 17.49, 12.0], [0.28, 17.49, 13.25], [0.2, 12.49, 13.59], [6.07, 10.54, 13.62], [6.07, 14.44, 13.62], [2.44, 19.44, 14.11], [2.44, 15.54, 14.11], [3.83, 17.49, 14.14], [3.92, 12.49, 14.48], [1.34, 12.49, 15.73], [5.54, 17.49, 15.81], [7.27, 9.99, 16.45], [7.27, 14.99, 16.45], [5.54, 12.49, 17.08], [1.34, 17.49, 17.17], [3.92, 17.49, 18.41], [3.83, 12.49, 18.75], [2.44, 10.54, 18.78], [2.44, 14.44, 18.78], [6.07, 19.44, 19.28], [6.07, 15.54, 19.28], [0.2, 17.49, 19.31], [0.28, 12.49, 19.65], [4.98, 12.49, 20.89], [1.9, 17.49, 20.98], [3.75, 9.92, 21.56], [3.59, 14.96, 21.64], [1.84, 12.44, 22.3], [5.11, 17.36, 22.29], [0.36, 18.0, 23.57], [0.07, 12.3, 23.94], [5.93, 10.42, 23.77], [5.82, 14.18, 24.0], [2.71, 19.45, 24.5], [2.47, 15.7, 24.45], [4.1, 17.5, 24.49], [3.69, 12.23, 24.72], [1.14, 12.39, 26.11], [5.86, 17.49, 26.09], [0.22, 15.1, 26.14], [1.03, 17.12, 50.89], [2.28, 15.12, 49.66], [2.28, 15.12, 46.87], [4.67, 19.12, 45.64], [2.26, 15.12, 42.56], [3.51, 17.12, 41.34], [3.5, 17.12, 38.54], [2.25, 15.12, 37.32], [3.47, 17.12, 34.24], [4.71, 15.12, 33.03], [1.11, 13.01, 30.22], [3.45, 17.12, 28.94], [1.03, 1.13, 50.89], [2.28, 19.11, 49.66], [2.28, 19.12, 46.87], [4.67, 3.13, 45.64], [2.26, 19.11, 42.56], [3.51, 1.12, 41.34], [3.5, 1.13, 38.54], [2.25, 19.12, 37.32], [3.47, 1.12, 34.24], [4.72, 19.11, 32.98], [1.13, 17.23, 30.26], [3.5, 1.14, 28.94], [4.67, 19.12, 50.89], [5.92, 17.12, 49.66], [5.92, 17.12, 46.87], [1.03, 1.13, 45.64], [5.9, 17.12, 42.56], [7.14, 19.11, 41.34], [7.13, 19.12, 38.54], [5.88, 17.12, 37.32], [7.11, 19.11, 34.24], [1.09, 17.12, 33.03], [4.6, 15.13, 30.25], [7.13, 19.13, 28.92], [1.03, 5.12, 50.89], [2.28, 3.12, 49.66], [2.28, 3.13, 46.87], [4.67, 7.12, 45.64], [2.26, 3.12, 42.56], [3.51, 5.12, 41.34], [3.5, 5.13, 38.54], [2.25, 3.13, 37.32], [3.47, 5.12, 34.24], [4.71, 3.12, 33.03], [1.11, 1.11, 30.16], [3.44, 5.11, 28.96], [4.67, 3.12, 50.89], [5.92, 1.12, 49.66], [5.92, 1.13, 46.87], [1.03, 5.13, 45.64], [5.9, 1.12, 42.56], [7.14, 3.12, 41.34], [7.13, 3.13, 38.54], [5.88, 1.13, 37.32], [7.11, 3.12, 34.24], [1.09, 1.13, 32.98], [4.75, 19.12, 30.15], [7.06, 3.19, 29.12], [1.03, 9.12, 50.89], [2.28, 7.12, 49.66], [2.28, 7.12, 46.87], [4.67, 11.12, 45.64], [2.26, 7.12, 42.56], [3.51, 9.12, 41.34], [3.5, 9.12, 38.54], [2.25, 7.12, 37.32], [3.47, 9.12, 34.24], [4.72, 7.12, 32.98], [1.14, 5.13, 30.35], [3.49, 9.14, 28.92], [4.67, 7.12, 50.89], [5.92, 5.12, 49.66], [5.92, 5.13, 46.87], [1.03, 9.12, 45.64], [5.9, 5.12, 42.56], [7.14, 7.12, 41.34], [7.13, 7.12, 38.54], [5.88, 5.13, 37.32], [7.11, 7.12, 34.24], [1.1, 5.12, 33.09], [4.65, 3.13, 30.26], [7.18, 7.09, 29.08], [1.03, 13.12, 50.89], [2.28, 11.12, 49.66], [2.28, 11.12, 46.87], [4.67, 15.12, 45.64], [2.26, 11.12, 42.56], [3.51, 13.12, 41.34], [3.5, 13.12, 38.54], [2.25, 11.12, 37.32], [3.47, 13.12, 34.24], [4.72, 11.12, 33.01], [1.15, 9.15, 30.23], [3.49, 13.09, 28.97], [4.67, 11.12, 50.89], [5.92, 9.12, 49.66], [5.92, 9.12, 46.87], [1.03, 13.12, 45.64], [5.9, 9.12, 42.56], [7.14, 11.12, 41.34], [7.13, 11.12, 38.54], [5.88, 9.12, 37.32], [7.11, 11.12, 34.24], [1.09, 9.12, 33.01], [4.71, 7.13, 30.15], [7.1, 11.07, 28.97], [4.67, 15.12, 50.89], [5.92, 13.12, 49.66], [5.92, 13.12, 46.87], [1.03, 17.12, 45.64], [5.9, 13.12, 42.56], [7.14, 15.12, 41.34], [7.13, 15.12, 38.54], [5.88, 13.12, 37.32], [7.11, 15.12, 34.24], [1.09, 13.11, 33.01], [4.75, 11.08, 30.22], [7.1, 15.12, 29.23]], "largest_force_eV_per_A": 0.02}, "notes_on_the_results": {"warnings": ["Sr₂SnS₄'s bare levels, and so the dipole, are those of its partly filled plane, and may be far from a real surface's. So may the line-up, where the crystals hardly bond."]}, "run_times": ["structure search with the learned potential PET-MAD and D3 (232 atoms): 310 s on 16 vCPUs (AMD EPYC).", "r²SCAN+rVV10 potentials and edges of a bulk crystal in our DFT code, 2 runs (4 to 14 atoms): 8 to 10 s each on 16 vCPUs (AMD EPYC, Intel Xeon).", "HSE06 band edges of a bulk crystal in our DFT code, 2 runs (4 to 14 atoms): 13 to 14 s each on 16 vCPUs (AMD EPYC).", "r²SCAN+rVV10 relaxation of a slab in our DFT code, 3 runs (112 to 232 atoms): 65 to 1,320 s each on 16 vCPUs (AMD EPYC).", "r²SCAN+rVV10 single point of a slab in our DFT code (232 atoms): 691 s on 60 vCPUs (Intel Xeon).", "r²SCAN+rVV10 single point of a slab in our DFT code, 2 runs (112 to 120 atoms): 175 to 185 s each on 16 vCPUs (AMD EPYC, Intel Xeon)."]}